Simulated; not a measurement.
{"formula": "Zr2WAl3", "space_group": "R-3m", "property": "plasma frequency and Fermi velocity", "method": {"name": "r²SCAN", "program": "The DFT code and BoltzTraP2 26.3.1", "known_error": "In our tests on 28 metals, its plasma frequencies missed the measured ones by 13% in the median and were mostly too high, most of all in the magnets Fe and FeSn, at 1.7 and 2.6 times the measured."}, "notes": ["BoltzTraP2 interpolated the bands from 198 irreducible k-points. The sums over the Fermi surface are at 300 K, without spin–orbit coupling. The plasma frequency is Drude's, unscreened. All electrons are taken to have one mean free path λ, which isn't calculated. Correlations that make electrons heavier are left out."], "values": {"plasma_frequency_eV": 3.62, "rms_fermi_velocity_1e5_m_per_s": 3.68, "resistivity_times_mean_free_path_1e-16_ohm_m2": 15.2, "lowest_plasma_frequency_eV": 2.81, "highest_plasma_frequency_eV": 4.85, "resistivity_times_mean_free_path_along_best_axis_1e-16_ohm_m2": 9.61, "resistivity_times_mean_free_path_along_worst_axis_1e-16_ohm_m2": 21.3}, "structure": {"cell": {"a": 5.317, "c": 13.144}, "sites": [["Zr", "6c", 0, 0, 0.3714], ["W", "3a", 0, 0, 0], ["Al", "9d", 0.5, 0, 0.5]], "relaxed_in": "r²SCAN", "starting_structure": "a guess, made by putting other elements into a known structure and scaling its cell"}, "ground_state": {"method": "r²SCAN", "program": "dft", "energy_above_hull_meV_per_atom": 61, "magnetic_order": "none"}, "notes_on_the_results": {"notes": ["The plasma frequency is 2.81 eV in the ab plane and 4.85 along c, with a root mean square of 3.62. On their own k-mesh, these sums have 0.66 states per eV and atom at the Fermi level.", "The resistivity times λ is 21.3 × 10⁻¹⁶ Ω m² in the ab plane and 9.61 along c, with a harmonic mean of 15.2."]}, "run_times": {"this_property": ["r²SCAN single point with band energies, 2 runs (6 atoms, 432 k-points): 7 s (bands at 85 k-points) and 13 s (bands at 198 k-points) on 4 vCPUs (AMD EPYC).", "r²SCAN single point with band energies (6 atoms, 432 k-points, bands at 320 k-points): 7 s on 16 vCPUs (AMD EPYC).", "BoltzTraP2, band interpolation and Boltzmann transport, 2 runs (6 atoms, 3 bands): 3 s (85 irreducible k-points) and 4 s (198 irreducible k-points) on 4 vCPUs (AMD EPYC).", "Together these used 3.7 vCPU-minutes."]}}